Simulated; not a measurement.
{"material": "P2₁/c La₂SiO₅(100) on P2₁/m PbTi₃O₇(101)", "family": "junctions of semiconductors and insulators", "design": {"substrate": "PbTi3O7", "film": "La2SiO5", "fit": 1}, "method": "One abrupt interface between two stoichiometric slabs in vacuum, at 0 K, with the film strained to the substrate. Indices are on the axes of each space group's standard setting. Each crystal was relaxed beforehand in r²SCAN+rVV10 in VASP. The learned potential PET-MAD ranked its faces and endings, and with D3 chose the arrangement, and but for magnetic metals and some other magnets set the film's thinning and inner displacements and each slab's far face, which DFT holds as they are. r²SCAN+rVV10 in our DFT code (PAW, 480 eV, dipole correction) relaxed up to 6 Å on each side of the interface, and the same atoms of each slab alone, for up to three pairs of endings. The values are those of the pair with the highest work of separation less the cost of its two cuts, which is the potential's less what the bare slabs gain in DFT. Band edges are those of the unstrained bulk crystals in HSE06, plus any spin–orbit shift from r²SCAN in VASP, lined up by the atoms' potentials in each slab's middle, and followed to the interface along any field there.", "check_against_measurements": {"summary": "The valence offsets were compared with published measurements on 103 pairs, whatever face was measured, and the conduction offsets on 40, many of them derived from measured gaps. They were 0.91 and 0.93 eV off (root mean square). Half of the valence offsets were within 0.38 eV, but 19 missed by over 1 eV, and the worst by 3.9 eV. Sorted afterwards, those with a face that is said to be made neutral by a partly filled plane, or with a warning of a field, did no better than predicting no change, and those with a gap of over 6 eV were about 1.2 eV off. The work and the dipole are unchecked. About a fifth of the library was added after this comparison: most of its magnets, ordered alloys and semimetals, every crystal of over 24 atoms, and those with Pr, Nd or a noble gas.", "properties": {"valence offset": {"bar": "missed, with a mean error in a change of 0.92 eV, against a bar of 0.35 and 1.76 for predicting no change", "least_change_taken_as_resolved": "0.95 eV"}, "conduction offset": {"bar": "missed, with a mean error in a change of 0.70 eV, against a bar of 0.35 and 1.42 for predicting no change", "least_change_taken_as_resolved": "0.95 eV"}}}, "warnings": ["Only those faces of La₂SiO₅ that have small cells were tried, so it may have one of lower energy.", "Nothing tests how far the two crystals would react in time, or whether this interface could be grown. Other faces, endings or oxygen contents can give very different values."], "caution": "Some of these results are doubtful; see the notes after them.", "substrate": {"formula": "PbTi3O7", "space_group": "P2_1/m", "lattice_lengths_A": [6.585, 3.808, 10.722], "face": "(101)", "cells_in_the_ending": 1, "outer_planes_before_relaxing": "O, TiO at 1.0 Å, PbO at 1.2 Å, TiO at 1.6 Å (the cut goes through a plane of TiO₂, and leaves it partly filled, with O)", "on_the_relaxed_bare_face": "each element's outermost atom lies at a depth of 0.0 Å for O, 0.2 Å for Pb and 1.1 Å for Ti", "hse06_gap_eV": 3.29, "r2scan_rvv10_gap_without_spin_orbit_coupling_eV": 2.32, "spin_orbit_coupling_included": true, "bare_ionisation_energy_eV": 6.54, "bare_electron_affinity_eV": 3.25}, "film": {"formula": "La2SiO5", "space_group": "P2_1/c", "lattice_lengths_A": [9.279, 7.502, 7.012], "face": "(100)", "cells_in_the_ending": 1, "outer_planes_before_relaxing": "La₂O₂, O₂ at 0.4 Å, Si₂O₂ at 1.0 Å, O₄ at 2.6 Å", "on_the_relaxed_bare_face": "each element's outermost atom lies at a depth of 0.0 Å for O, 0.2 Å for La and 0.8 Å for Si", "note": "The lattice lengths are the unstrained crystal's, and the bare levels the strained film's.", "hse06_gap_eV": 6.24, "r2scan_rvv10_gap_without_spin_orbit_coupling_eV": 5.07, "spin_orbit_coupling_included": true, "bare_ionisation_energy_eV": 6.03, "bare_electron_affinity_eV": -0.21}, "fit": "2 cells of La₂SiO₅(100) on 2 of PbTi₃O₇(101), with [010] along [010], in 101.7 Å² and 368 atoms; the film is strained by +1.5% and −4.8% in the plane and +2.2% along its normal", "values": {"valence_offset_eV": -0.35, "conduction_offset_eV": 2.6, "work_of_separation_J_per_m2": 0.86, "shortest_distance_across_A": 1.86, "interface_dipole_eV": -0.86, "alignment": "straddling (type I), with the lower conduction edge in PbTi₃O₇ and the higher valence edge in PbTi₃O₇"}, "standard_errors": {}, "definitions": {"valence_offset_eV": "The film's valence edge less the substrate's.", "conduction_offset_eV": "The film's conduction edge less the substrate's.", "work_of_separation_J_per_m2": "The energy to part the interface into two relaxed slabs, with the film still strained.", "shortest_distance_across_A": "The shortest distance between an atom of the substrate and one of the film.", "interface_dipole_eV": "How far joining raises the film's levels against the substrate's, from where a common vacuum level puts them."}, "search": ["the learned potential PET-MAD, with D3's dispersion, relaxed 32 placings, and has a work of separation of 0.89 J/m² for this one", "PbTi₃O₇ ends, before relaxing and in one cell of its face, in O, TiO at 1.0 Å, PbO at 1.2 Å, TiO at 1.6 Å (the cut goes through a plane of TiO₂, and leaves it partly filled, with O)", "La₂SiO₅ ends, before relaxing and in one cell of its face, in La₂O₂, O₂ at 0.4 Å, Si₂O₂ at 1.0 Å, O₄ at 2.6 Å"], "other_endings": [], "bonding": "shortest distance across 1.86 Å (O–Ti, the film's atom first); contacts within 1.17 times their covalent radii and 0.7 Å of both atoms' shortest: O–Ti 1.0 per nm² at 1.86 Å, O–Pb 1.0 per nm² at 2.35 Å, La–O 5.9 per nm² at 2.46–2.92 Å, La–Ti 1.0 per nm² at 3.20 Å", "structure": {"cell_A": [[7.616, 0.0, 0.0], [0.0, 13.357, 0.0], [0.0, 0.0, 61.44]], "symbols": "O Ti O Pb O O Ti O O Ti O O Ti O O Ti O O Pb O Ti O O Ti O Pb O O Ti O O Ti O O Ti O O Ti O O Pb O Ti O O Ti O Pb O O Ti O O Ti O O Ti O O Ti O O Pb O Ti O O Ti O Pb O O Ti O O Ti O O Ti O O Ti O O Pb O Ti O O Ti O Pb O O Ti O O Ti O O Ti O O Ti O O Pb O Ti O O Ti O Pb O O Ti O O Ti O O Ti O O Ti O O Pb O Ti O O Ti O Pb O O Ti O O Ti O O Ti O O Ti O O Pb O Ti O O Ti O Pb O O Ti O O Ti O O Ti O O Ti O O Pb O Ti O O O La La O O Si Si O O O O O O La La La La O O O O O O Si Si O O La La O O O O La La O O Si Si O O O O O O La La La La O O O O O O Si Si O O La La O O O O La La O O Si Si O O O O O O La La La La O O O O O O Si Si O O La La O O O O La La O O Si Si O O O O O O La La La La O O O O O O Si Si O O La La O O O O La La O O Si Si O O O O O O La La La La O O O O O O Si Si O O La La O O O O La La O O Si Si O O O O O O La La La La O O O O O O Si Si O O La La O O", "substrate_atoms": 176, "positions_from_the_learned_potential_A": [[0.99, 5.74, 6.68], [0.92, 7.01, 7.86], [2.85, 7.44, 7.84], [2.53, 4.25, 7.79], [0.95, 9.07, 8.14], [0.9, 2.79, 8.41], [2.84, 9.31, 8.62], [2.84, 11.16, 8.73], [1.02, 5.86, 9.36], [2.84, 12.78, 9.63], [0.93, 13.22, 9.39], [2.83, 1.43, 9.92], [0.91, 1.84, 9.92], [2.85, 8.76, 10.31], [0.95, 3.61, 11.0], [0.96, 5.44, 11.12], [2.84, 12.18, 11.31], [2.86, 5.71, 11.57], [0.95, 10.55, 11.66], [0.95, 7.41, 11.78], [2.86, 7.76, 11.94], [0.94, 1.31, 12.01], [2.86, 9.36, 12.83], [0.95, 2.87, 12.92], [2.86, 3.24, 13.1], [2.86, 0.02, 13.27], [0.95, 4.94, 13.3], [0.95, 11.84, 13.6], [2.86, 5.15, 13.79], [2.86, 7.06, 13.91], [0.95, 1.94, 14.61], [2.86, 8.84, 14.8], [0.95, 9.2, 14.81], [2.86, 10.79, 15.31], [0.95, 11.15, 15.32], [2.86, 4.7, 15.5], [0.95, 12.93, 16.2], [0.95, 1.48, 16.33], [2.86, 8.15, 16.51], [2.86, 1.69, 16.81], [0.95, 6.61, 16.85], [0.95, 3.39, 17.01], [2.86, 3.76, 17.2], [0.95, 10.63, 17.28], [2.86, 5.36, 18.06], [0.95, 12.23, 18.15], [2.86, 12.6, 18.33], [2.86, 9.38, 18.5], [0.95, 0.94, 18.53], [0.95, 7.85, 18.83], [2.86, 1.15, 19.02], [2.86, 3.06, 19.14], [0.95, 11.29, 19.85], [2.86, 4.85, 20.03], [0.95, 5.2, 20.04], [2.86, 6.79, 20.54], [0.95, 7.15, 20.55], [2.86, 0.7, 20.73], [0.95, 8.93, 21.43], [0.95, 10.84, 21.56], [2.86, 4.15, 21.75], [2.86, 11.05, 22.04], [0.95, 2.61, 22.08], [0.95, 12.75, 22.25], [2.86, 13.12, 22.43], [0.95, 6.61, 22.49], [2.88, 1.33, 23.37], [0.95, 8.21, 23.37], [2.86, 8.51, 23.55], [2.86, 5.46, 23.64], [0.95, 10.26, 23.78], [0.96, 3.85, 24.12], [2.89, 10.48, 24.23], [2.79, 12.38, 24.38], [0.85, 7.05, 25.01], [2.89, 0.84, 25.36], [0.95, 1.23, 25.41], [2.86, 2.78, 25.99], [0.95, 3.2, 25.76], [2.91, 9.94, 25.87], [0.95, 4.7, 26.94], [0.99, 6.62, 26.71], [2.77, 13.27, 26.91], [2.87, 6.86, 26.98], [1.04, 11.81, 26.61], [0.99, 8.46, 27.34], [2.85, 8.89, 27.67], [2.39, 10.6, 28.24], [4.8, 5.74, 6.68], [4.73, 7.01, 7.86], [6.66, 7.44, 7.84], [6.34, 4.25, 7.79], [4.75, 9.07, 8.14], [4.71, 2.79, 8.41], [6.65, 9.31, 8.62], [6.65, 11.16, 8.73], [4.83, 5.86, 9.36], [6.64, 12.78, 9.63], [4.74, 13.22, 9.39], [6.64, 1.43, 9.92], [4.72, 1.84, 9.92], [6.66, 8.76, 10.31], [4.76, 3.61, 11.0], [4.77, 5.44, 11.12], [6.65, 12.18, 11.31], [6.67, 5.71, 11.57], [4.76, 10.55, 11.66], [4.76, 7.41, 11.78], [6.67, 7.76, 11.94], [4.74, 1.31, 12.01], [6.66, 9.36, 12.83], [4.76, 2.87, 12.92], [6.66, 3.24, 13.1], [6.66, 0.02, 13.27], [4.76, 4.94, 13.3], [4.76, 11.84, 13.6], [6.66, 5.15, 13.79], [6.66, 7.06, 13.91], [4.76, 1.94, 14.61], [6.66, 8.84, 14.8], [4.76, 9.2, 14.81], [6.66, 10.79, 15.31], [4.76, 11.15, 15.32], [6.66, 4.7, 15.5], [4.76, 12.93, 16.2], [4.76, 1.48, 16.33], [6.66, 8.15, 16.51], [6.66, 1.69, 16.81], [4.76, 6.61, 16.85], [4.76, 3.39, 17.01], [6.66, 3.76, 17.2], [4.76, 10.63, 17.28], [6.66, 5.36, 18.06], [4.76, 12.23, 18.15], [6.66, 12.6, 18.33], [6.66, 9.38, 18.5], [4.76, 0.94, 18.53], [4.76, 7.85, 18.83], [6.66, 1.15, 19.02], [6.66, 3.06, 19.14], [4.76, 11.29, 19.85], [6.66, 4.85, 20.03], [4.76, 5.2, 20.04], [6.66, 6.79, 20.54], [4.76, 7.15, 20.55], [6.66, 0.7, 20.73], [4.76, 8.93, 21.43], [4.76, 10.84, 21.56], [6.66, 4.15, 21.75], [6.66, 11.05, 22.04], [4.76, 2.61, 22.08], [4.76, 12.75, 22.25], [6.66, 13.12, 22.43], [4.76, 6.61, 22.49], [6.65, 1.31, 23.35], [4.77, 8.22, 23.35], [6.67, 8.56, 23.53], [6.66, 5.45, 23.65], [4.77, 10.27, 23.71], [4.75, 3.8, 24.07], [6.65, 10.56, 24.14], [6.71, 12.39, 24.43], [4.87, 7.19, 24.99], [6.65, 0.8, 25.53], [4.76, 1.21, 25.46], [6.67, 2.77, 26.01], [4.77, 3.23, 25.75], [6.62, 10.12, 25.89], [4.81, 4.82, 26.66], [4.74, 6.67, 26.66], [6.73, 0.11, 27.15], [6.65, 6.93, 27.33], [4.14, 12.16, 28.33], [4.76, 8.54, 27.44], [6.67, 8.93, 27.25], [6.83, 9.77, 28.76], [0.15, 3.74, 54.59], [7.35, 0.4, 54.59], [2.51, 3.88, 54.64], [4.99, 0.54, 54.64], [2.25, 1.65, 54.76], [5.26, 4.99, 54.75], [6.29, 3.97, 54.01], [1.21, 0.63, 54.01], [2.23, 6.01, 53.9], [5.27, 2.68, 53.9], [6.52, 4.28, 52.38], [0.99, 0.94, 52.38], [2.77, 3.81, 52.35], [4.73, 0.47, 52.35], [2.79, 6.11, 51.46], [4.71, 2.77, 51.46], [0.85, 3.04, 51.17], [6.65, 6.38, 51.18], [0.9, 5.26, 50.3], [6.61, 1.91, 50.29], [4.61, 4.92, 50.17], [2.89, 1.58, 50.17], [1.31, 2.98, 48.71], [6.2, 6.3, 48.71], [5.06, 5.14, 48.62], [2.45, 1.8, 48.61], [1.58, 0.58, 47.98], [5.92, 3.9, 48.0], [0.66, 5.06, 47.81], [6.84, 1.71, 47.81], [3.83, 5.42, 47.63], [3.68, 2.04, 47.62], [7.48, 6.56, 46.0], [0.01, 3.26, 46.01], [3.03, 0.24, 45.82], [4.47, 3.59, 45.82], [2.11, 4.72, 45.65], [5.38, 1.4, 45.63], [6.25, 6.84, 45.01], [1.24, 3.5, 45.02], [2.38, 2.33, 44.92], [5.11, 5.68, 44.92], [6.67, 0.35, 43.44], [0.82, 3.71, 43.45], [2.83, 6.73, 43.33], [4.67, 3.39, 43.33], [2.78, 2.26, 42.45], [4.71, 5.6, 42.44], [0.91, 5.87, 42.2], [6.6, 2.53, 42.2], [0.86, 1.39, 41.32], [6.63, 4.74, 41.31], [4.64, 1.09, 41.21], [2.88, 4.41, 41.2], [1.31, 5.8, 39.73], [6.2, 2.45, 39.72], [5.06, 1.28, 39.63], [2.45, 4.62, 39.63], [1.58, 3.4, 39.0], [5.92, 6.72, 39.01], [0.66, 1.2, 38.83], [6.84, 4.53, 38.83], [3.83, 1.56, 38.64], [3.68, 4.86, 38.63], [7.48, 2.7, 37.02], [0.01, 6.08, 37.03], [3.03, 3.06, 36.83], [4.47, 6.41, 36.84], [2.11, 0.87, 36.66], [5.38, 4.22, 36.65], [6.25, 2.99, 36.03], [1.24, 6.32, 36.03], [2.38, 5.15, 35.94], [5.11, 1.82, 35.93], [6.7, 3.17, 34.46], [0.82, 6.49, 34.47], [2.77, 2.88, 34.3], [4.62, 6.2, 34.32], [2.79, 5.1, 33.38], [4.65, 1.77, 33.44], [0.91, 2.05, 33.04], [6.55, 5.28, 33.13], [0.9, 4.28, 32.18], [6.58, 0.91, 32.23], [4.68, 3.83, 32.19], [2.72, 0.57, 32.13], [1.44, 2.06, 30.54], [5.91, 5.42, 30.63], [4.94, 4.1, 30.54], [2.4, 0.72, 30.5], [1.14, 6.43, 29.86], [5.95, 2.96, 29.92], [1.2, 4.17, 29.69], [6.49, 0.79, 29.87], [3.48, 4.32, 29.91], [3.82, 0.69, 29.72], [0.15, 10.41, 54.59], [7.35, 7.08, 54.59], [2.51, 10.55, 54.64], [4.99, 7.22, 54.64], [2.25, 8.33, 54.76], [5.26, 11.67, 54.75], [6.29, 10.64, 54.01], [1.21, 7.3, 54.01], [2.23, 12.69, 53.9], [5.27, 9.35, 53.9], [6.52, 10.96, 52.38], [0.99, 7.62, 52.38], [2.77, 10.48, 52.35], [4.73, 7.15, 52.35], [2.79, 12.79, 51.46], [4.71, 9.45, 51.46], [0.85, 9.72, 51.17], [6.65, 13.06, 51.18], [0.9, 11.94, 50.3], [6.61, 8.59, 50.29], [4.61, 11.6, 50.17], [2.89, 8.26, 50.17], [1.31, 9.66, 48.71], [6.2, 12.98, 48.71], [5.06, 11.81, 48.62], [2.45, 8.48, 48.61], [1.58, 7.26, 47.98], [5.92, 10.58, 48.0], [0.66, 11.74, 47.81], [6.84, 8.39, 47.81], [3.83, 12.1, 47.63], [3.68, 8.72, 47.62], [7.48, 13.24, 46.0], [0.01, 9.94, 46.01], [3.03, 6.92, 45.82], [4.47, 10.27, 45.82], [2.11, 11.4, 45.65], [5.38, 8.08, 45.63], [6.25, 0.16, 45.01], [1.24, 10.18, 45.02], [2.38, 9.0, 44.92], [5.11, 12.35, 44.92], [6.67, 7.03, 43.44], [0.82, 10.39, 43.45], [2.83, 0.06, 43.33], [4.67, 10.06, 43.33], [2.78, 8.94, 42.45], [4.71, 12.27, 42.44], [0.91, 12.54, 42.2], [6.6, 9.21, 42.2], [0.86, 8.07, 41.32], [6.63, 11.42, 41.31], [4.64, 7.77, 41.21], [2.88, 11.09, 41.2], [1.31, 12.48, 39.73], [6.2, 9.12, 39.72], [5.06, 7.96, 39.63], [2.45, 11.3, 39.63], [1.58, 10.08, 39.0], [5.92, 0.04, 39.01], [0.66, 7.88, 38.83], [6.84, 11.21, 38.83], [3.83, 8.24, 38.64], [3.68, 11.54, 38.63], [7.48, 9.38, 37.02], [0.01, 12.76, 37.03], [3.03, 9.74, 36.83], [4.47, 13.09, 36.84], [2.11, 7.55, 36.66], [5.38, 10.9, 36.65], [6.25, 9.66, 36.03], [1.24, 13.0, 36.03], [2.38, 11.82, 35.94], [5.11, 8.5, 35.93], [6.73, 9.88, 34.5], [0.83, 13.31, 34.49], [2.79, 9.52, 34.39], [4.64, 13.01, 34.44], [2.79, 11.82, 33.46], [4.65, 8.43, 33.38], [0.85, 8.68, 33.38], [6.62, 12.12, 33.37], [0.84, 10.96, 32.52], [6.6, 7.47, 32.5], [4.78, 10.81, 32.77], [2.81, 7.2, 31.97], [0.94, 8.64, 30.97], [6.08, 11.77, 30.75], [4.84, 10.77, 31.12], [2.09, 7.55, 30.54], [1.26, 13.08, 29.87], [5.11, 9.2, 30.93], [0.93, 10.84, 30.18], [6.45, 7.56, 30.13], [3.39, 11.3, 30.68], [3.02, 8.21, 29.41]], "relaxed_positions_A": [[0.99, 5.74, 6.68], [0.92, 7.01, 7.86], [2.85, 7.44, 7.84], [2.53, 4.25, 7.79], [0.95, 9.07, 8.14], [0.9, 2.79, 8.41], [2.84, 9.31, 8.62], [2.84, 11.16, 8.73], [1.02, 5.86, 9.36], [2.84, 12.78, 9.63], [0.93, 13.22, 9.39], [2.83, 1.43, 9.92], [0.91, 1.84, 9.92], [2.85, 8.76, 10.31], [0.95, 3.61, 11.0], [0.96, 5.44, 11.12], [2.84, 12.18, 11.31], [2.86, 5.71, 11.57], [0.95, 10.55, 11.66], [0.95, 7.41, 11.78], [2.86, 7.76, 11.94], [0.94, 1.31, 12.01], [2.86, 9.36, 12.83], [0.95, 2.87, 12.92], [2.86, 3.24, 13.1], [2.86, 0.02, 13.27], [0.95, 4.94, 13.3], [0.95, 11.84, 13.6], [2.86, 5.15, 13.79], [2.86, 7.06, 13.91], [0.95, 1.94, 14.61], [2.86, 8.84, 14.8], [0.95, 9.2, 14.81], [2.86, 10.79, 15.31], [0.95, 11.15, 15.32], [2.86, 4.7, 15.5], [0.95, 12.93, 16.2], [0.95, 1.48, 16.33], [2.86, 8.15, 16.51], [2.86, 1.69, 16.81], [0.95, 6.61, 16.85], [0.95, 3.39, 17.01], [2.86, 3.76, 17.2], [0.95, 10.63, 17.28], [2.86, 5.36, 18.06], [0.95, 12.23, 18.15], [2.86, 12.6, 18.33], [2.86, 9.38, 18.5], [0.95, 0.94, 18.53], [0.95, 7.85, 18.83], [2.86, 1.15, 19.02], [2.86, 3.06, 19.14], [0.95, 11.29, 19.85], [2.86, 4.85, 20.03], [0.95, 5.2, 20.04], [2.86, 6.79, 20.54], [0.95, 7.15, 20.55], [2.86, 0.7, 20.73], [0.95, 8.93, 21.43], [0.95, 10.84, 21.56], [2.86, 4.15, 21.75], [2.86, 11.05, 22.04], [0.95, 2.61, 22.08], [0.95, 12.75, 22.25], [2.86, 13.12, 22.43], [0.95, 6.62, 22.49], [2.87, 1.34, 23.34], [0.95, 8.21, 23.39], [2.85, 8.52, 23.56], [2.86, 5.46, 23.66], [0.95, 10.26, 23.76], [0.96, 3.85, 24.1], [2.88, 10.5, 24.25], [2.8, 12.39, 24.36], [0.84, 7.07, 25.01], [2.89, 0.83, 25.36], [0.95, 1.23, 25.4], [2.86, 2.77, 25.96], [0.95, 3.19, 25.75], [2.9, 9.95, 25.88], [0.94, 4.7, 26.91], [0.99, 6.62, 26.72], [2.78, 13.27, 26.91], [2.87, 6.86, 26.95], [1.02, 11.84, 26.72], [0.99, 8.45, 27.36], [2.84, 8.89, 27.69], [2.38, 10.58, 28.26], [4.8, 5.74, 6.68], [4.73, 7.01, 7.86], [6.66, 7.44, 7.84], [6.34, 4.25, 7.79], [4.75, 9.07, 8.14], [4.71, 2.79, 8.41], [6.65, 9.31, 8.62], [6.65, 11.16, 8.73], [4.83, 5.86, 9.36], [6.64, 12.78, 9.63], [4.74, 13.22, 9.39], [6.64, 1.43, 9.92], [4.72, 1.84, 9.92], [6.66, 8.76, 10.31], [4.76, 3.61, 11.0], [4.77, 5.44, 11.12], [6.65, 12.18, 11.31], [6.67, 5.71, 11.57], [4.76, 10.55, 11.66], [4.76, 7.41, 11.78], [6.67, 7.76, 11.94], [4.74, 1.31, 12.01], [6.66, 9.36, 12.83], [4.76, 2.87, 12.92], [6.66, 3.24, 13.1], [6.66, 0.02, 13.27], [4.76, 4.94, 13.3], [4.76, 11.84, 13.6], [6.66, 5.15, 13.79], [6.66, 7.06, 13.91], [4.76, 1.94, 14.61], [6.66, 8.84, 14.8], [4.76, 9.2, 14.81], [6.66, 10.79, 15.31], [4.76, 11.15, 15.32], [6.66, 4.7, 15.5], [4.76, 12.93, 16.2], [4.76, 1.48, 16.33], [6.66, 8.15, 16.51], [6.66, 1.69, 16.81], [4.76, 6.61, 16.85], [4.76, 3.39, 17.01], [6.66, 3.76, 17.2], [4.76, 10.63, 17.28], [6.66, 5.36, 18.06], [4.76, 12.23, 18.15], [6.66, 12.6, 18.33], [6.66, 9.38, 18.5], [4.76, 0.94, 18.53], [4.76, 7.85, 18.83], [6.66, 1.15, 19.02], [6.66, 3.06, 19.14], [4.76, 11.29, 19.85], [6.66, 4.85, 20.03], [4.76, 5.2, 20.04], [6.66, 6.79, 20.54], [4.76, 7.15, 20.55], [6.66, 0.7, 20.73], [4.76, 8.93, 21.43], [4.76, 10.84, 21.56], [6.66, 4.15, 21.75], [6.66, 11.05, 22.04], [4.76, 2.61, 22.08], [4.76, 12.75, 22.25], [6.66, 13.12, 22.43], [4.76, 6.62, 22.48], [6.65, 1.32, 23.32], [4.77, 8.23, 23.36], [6.67, 8.58, 23.53], [6.65, 5.45, 23.68], [4.77, 10.28, 23.72], [4.75, 3.8, 24.06], [6.65, 10.56, 24.16], [6.71, 12.4, 24.41], [4.88, 7.2, 24.98], [6.64, 0.8, 25.53], [4.76, 1.21, 25.45], [6.66, 2.77, 25.97], [4.76, 3.22, 25.74], [6.66, 10.12, 25.89], [4.82, 4.83, 26.62], [4.74, 6.68, 26.66], [6.72, 0.13, 27.16], [6.65, 6.92, 27.33], [4.15, 12.15, 28.38], [4.76, 8.54, 27.44], [6.66, 8.92, 27.28], [6.84, 9.79, 28.75], [0.16, 3.73, 54.64], [7.35, 0.4, 54.64], [2.51, 3.87, 54.69], [4.99, 0.54, 54.69], [2.25, 1.65, 54.81], [5.26, 4.99, 54.8], [6.3, 3.96, 54.06], [1.21, 0.62, 54.06], [2.23, 6.01, 53.95], [5.27, 2.67, 53.95], [6.52, 4.28, 52.43], [1.0, 0.94, 52.43], [2.77, 3.8, 52.4], [4.74, 0.47, 52.4], [2.79, 6.11, 51.51], [4.72, 2.77, 51.51], [0.85, 3.04, 51.22], [6.66, 6.38, 51.23], [0.9, 5.26, 50.35], [6.61, 1.91, 50.34], [4.61, 4.92, 50.22], [2.89, 1.58, 50.22], [1.31, 2.98, 48.76], [6.2, 6.3, 48.76], [5.06, 5.14, 48.67], [2.45, 1.8, 48.66], [1.58, 0.58, 48.03], [5.93, 3.9, 48.05], [0.67, 5.06, 47.86], [6.84, 1.71, 47.86], [3.83, 5.42, 47.68], [3.68, 2.04, 47.67], [7.48, 6.56, 46.05], [0.02, 3.26, 46.06], [3.04, 0.24, 45.87], [4.47, 3.59, 45.87], [2.12, 4.72, 45.7], [5.39, 1.4, 45.68], [6.25, 6.84, 45.06], [1.25, 3.5, 45.07], [2.39, 2.32, 44.97], [5.11, 5.67, 44.97], [6.68, 0.35, 43.49], [0.82, 3.71, 43.5], [2.83, 6.73, 43.38], [4.68, 3.38, 43.38], [2.79, 2.26, 42.5], [4.71, 5.59, 42.49], [0.91, 5.86, 42.25], [6.6, 2.53, 42.25], [0.87, 1.39, 41.37], [6.64, 4.74, 41.36], [4.64, 1.09, 41.26], [2.88, 4.41, 41.25], [1.31, 5.8, 39.78], [6.2, 2.45, 39.77], [5.06, 1.28, 39.68], [2.45, 4.62, 39.68], [1.58, 3.4, 39.05], [5.93, 6.72, 39.06], [0.67, 1.2, 38.88], [6.84, 4.53, 38.88], [3.83, 1.56, 38.69], [3.68, 4.86, 38.68], [7.48, 2.7, 37.07], [0.02, 6.08, 37.08], [3.04, 3.06, 36.88], [4.47, 6.41, 36.89], [2.12, 0.87, 36.71], [5.39, 4.22, 36.7], [6.25, 2.98, 36.08], [1.25, 6.32, 36.08], [2.39, 5.14, 35.99], [5.11, 1.82, 35.98], [6.7, 3.16, 34.5], [0.82, 6.48, 34.51], [2.76, 2.88, 34.31], [4.64, 6.2, 34.33], [2.79, 5.1, 33.45], [4.66, 1.78, 33.51], [0.91, 2.04, 33.08], [6.55, 5.27, 33.17], [0.91, 4.26, 32.2], [6.58, 0.89, 32.26], [4.7, 3.83, 32.21], [2.71, 0.55, 32.12], [1.38, 2.01, 30.53], [5.92, 5.4, 30.63], [4.94, 4.08, 30.57], [2.4, 0.7, 30.49], [1.15, 6.43, 29.83], [5.94, 2.95, 29.94], [1.19, 4.16, 29.76], [6.51, 0.79, 29.93], [3.48, 4.3, 29.93], [3.82, 0.69, 29.71], [0.16, 10.41, 54.64], [7.35, 7.08, 54.64], [2.51, 10.55, 54.69], [4.99, 7.22, 54.69], [2.25, 8.33, 54.81], [5.26, 11.67, 54.8], [6.3, 10.64, 54.06], [1.21, 7.3, 54.06], [2.23, 12.69, 53.95], [5.27, 9.35, 53.95], [6.52, 10.96, 52.43], [1.0, 7.62, 52.43], [2.77, 10.48, 52.4], [4.74, 7.15, 52.4], [2.79, 12.79, 51.51], [4.72, 9.45, 51.51], [0.85, 9.71, 51.22], [6.66, 13.05, 51.23], [0.9, 11.94, 50.35], [6.61, 8.59, 50.34], [4.61, 11.6, 50.22], [2.89, 8.26, 50.22], [1.31, 9.66, 48.76], [6.2, 12.98, 48.76], [5.06, 11.81, 48.67], [2.45, 8.48, 48.66], [1.58, 7.26, 48.03], [5.93, 10.58, 48.05], [0.67, 11.74, 47.86], [6.84, 8.39, 47.86], [3.83, 12.1, 47.68], [3.68, 8.72, 47.67], [7.48, 13.24, 46.05], [0.02, 9.94, 46.06], [3.04, 6.92, 45.87], [4.47, 10.27, 45.87], [2.12, 11.4, 45.7], [5.39, 8.08, 45.68], [6.25, 0.16, 45.06], [1.25, 10.18, 45.07], [2.39, 9.0, 44.97], [5.11, 12.35, 44.97], [6.68, 7.03, 43.49], [0.82, 10.39, 43.5], [2.83, 0.05, 43.38], [4.68, 10.06, 43.38], [2.79, 8.93, 42.5], [4.71, 12.27, 42.49], [0.91, 12.54, 42.25], [6.6, 9.21, 42.25], [0.87, 8.07, 41.37], [6.64, 11.41, 41.36], [4.64, 7.77, 41.26], [2.88, 11.09, 41.25], [1.31, 12.48, 39.78], [6.2, 9.12, 39.77], [5.06, 7.96, 39.68], [2.45, 11.3, 39.68], [1.58, 10.08, 39.05], [5.93, 0.04, 39.06], [0.67, 7.88, 38.88], [6.84, 11.21, 38.88], [3.83, 8.24, 38.69], [3.68, 11.54, 38.68], [7.48, 9.38, 37.07], [0.02, 12.76, 37.08], [3.04, 9.74, 36.88], [4.47, 13.09, 36.89], [2.12, 7.54, 36.71], [5.39, 10.9, 36.7], [6.25, 9.66, 36.08], [1.25, 13.0, 36.08], [2.39, 11.82, 35.99], [5.11, 8.5, 35.98], [6.72, 9.87, 34.54], [0.83, 13.3, 34.53], [2.79, 9.52, 34.4], [4.65, 13.01, 34.45], [2.8, 11.82, 33.53], [4.67, 8.44, 33.44], [0.86, 8.67, 33.41], [6.62, 12.1, 33.43], [0.85, 10.95, 32.55], [6.61, 7.45, 32.51], [4.77, 10.82, 32.78], [2.82, 7.18, 31.97], [0.95, 8.63, 30.99], [6.09, 11.77, 30.75], [4.84, 10.77, 31.14], [2.09, 7.54, 30.55], [1.29, 13.05, 29.8], [5.12, 9.2, 30.94], [0.92, 10.83, 30.23], [6.45, 7.55, 30.16], [3.41, 11.3, 30.64], [3.03, 8.19, 29.41]], "largest_force_eV_per_A": 0.077}, "notes_on_the_results": {"warnings": ["PbTi₃O₇'s bare levels, and so the dipole, are those of its partly filled plane, and may be far from a real surface's. So may the line-up, where the crystals hardly bond.", "The joined cell has rearranged, moving an atom of Pb in PbTi₃O₇ by 1.2 Å and an atom of O in La₂SiO₅ by 1.2 Å, and another search could end elsewhere."]}, "run_times": ["structure search with the learned potential PET-MAD and D3 (368 atoms): 965 s on 16 vCPUs (Intel Xeon).", "r²SCAN+rVV10 potentials and edges of a bulk crystal in our DFT code, 2 runs (22 to 32 atoms): 18 to 19 s each on 16 vCPUs (AMD EPYC, Intel Xeon).", "HSE06 band edges of a bulk crystal in our DFT code, 2 runs (22 to 32 atoms): 10 to 12 s each on 60 vCPUs (AMD EPYC).", "r²SCAN+rVV10 relaxation of a slab in our DFT code, 3 runs (176 to 368 atoms): 238 to 1,809 s each on 16 vCPUs (Intel Xeon).", "r²SCAN+rVV10 single point of a slab in our DFT code (368 atoms): 378 s on 60 vCPUs (AMD EPYC).", "r²SCAN+rVV10 single point of a slab in our DFT code, 2 runs (176 to 192 atoms): 158 to 277 s each on 16 vCPUs (Intel Xeon)."]}